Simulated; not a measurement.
{"formula": "Ti3Ni5P4", "space_group": "Pm", "property": "plasma frequency and Fermi velocity", "method": {"name": "r²SCAN", "program": "The DFT code and BoltzTraP2 26.3.1", "known_error": "In our tests on 28 metals, its plasma frequencies missed the measured ones by 13% in the median and were mostly too high, most of all in the magnets Fe and FeSn, at 1.7 and 2.6 times the measured."}, "notes": ["BoltzTraP2 interpolated the bands from 1022 irreducible k-points. The sums over the Fermi surface are at 300 K, without spin–orbit coupling. The plasma frequency is Drude's, unscreened. All electrons are taken to have one mean free path λ, which isn't calculated. Correlations that make electrons heavier are left out."], "structure": {"cell": {"a": 5.93, "b": 3.555, "c": 6.832, "beta": 90.46}, "sites": [["Ti", "1a", 0, 0, 0], ["Ti", "1a", 0.4967, 0, 0.8492], ["Ti", "1b", 0.5506, 0.5, 0.4936], ["Ni", "1a", 0.3872, 0, 0.2373], ["Ni", "1a", 0.8833, 0, 0.6057], ["Ni", "1b", 0.0561, 0.5, 0.3321], ["Ni", "1b", 0.1683, 0.5, 0.7309], ["Ni", "1b", 0.6703, 0.5, 0.1151], ["P", "1a", 0.2544, 0, 0.5429], ["P", "1a", 0.7742, 0, 0.2959], ["P", "1b", 0.2888, 0.5, 0.0545], ["P", "1b", 0.7911, 0.5, 0.801]], "relaxed_in": "r²SCAN", "starting_structure": "a guess, made by putting other elements into another crystal's structure, and relaxing or resizing it with learned potentials"}, "values": {"plasma_frequency_eV": 1.55, "rms_fermi_velocity_1e5_m_per_s": 1.51, "resistivity_times_mean_free_path_1e-16_ohm_m2": 34.7, "lowest_plasma_frequency_eV": 1.43, "highest_plasma_frequency_eV": 1.72, "resistivity_times_mean_free_path_along_best_axis_1e-16_ohm_m2": 29.6, "resistivity_times_mean_free_path_along_worst_axis_1e-16_ohm_m2": 40.6}, "ground_state": {"method": "r²SCAN", "program": "dft", "energy_above_hull_meV_per_atom": 9, "magnetic_order": "none"}, "notes_on_the_results": {"notes": ["The plasma frequency is 1.72 eV at 9° from [101], 1.49 along b and 1.43 along [10−1], with a root mean square of 1.55. On their own k-mesh, these sums have 0.48 states per eV and atom at the Fermi level.", "The resistivity times λ is 29.6 × 10⁻¹⁶ Ω m² at 10° from [101], 35.6 along b and 40.6 at 2° from [10−1], with a harmonic mean of 34.7."]}, "run_times": {"this_property": ["r²SCAN single point with band energies, 5 runs (12 atoms, 320 k-points): from 15 s (bands at 143 k-points) to 40 s (bands at 1,022 k-points) on 16 vCPUs (AMD EPYC), summing to 2.5 min.", "BoltzTraP2, band interpolation and Boltzmann transport, 3 runs (12 atoms, 4 bands): from 2 s (143 irreducible k-points) to 6 s (1,022 irreducible k-points) on 4 vCPUs (AMD EPYC), summing to 11 s.", "Together these used 40 vCPU-minutes."]}}